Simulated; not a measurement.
{"subject": "Diffusion of F along the Σ5 (001) twist boundary of Rh (fcc)", "series": ["Solutes and the host's own atoms diffusing along the Σ5 (001) twist boundary of Rh (fcc), in which the moving element changes", "Diffusion of F along grain boundaries of Rh (fcc), in which the boundary changes", "Diffusion of F along the Σ5 (001) twist boundary of metals, in which the host changes"], "method": "Plane-wave PAW r²SCAN, at a cutoff of 570 eV, with no spin–orbit coupling, zero-point energy, tunnelling or entropy. The periodic cell has 150 sites and one defect, 8.5 Å from its images. Its size is fixed, as are the atoms at its second boundary, 13.6 Å away on one side and 15.4 Å on the other side. The perfect crystal's cell has 108 sites, and meshes that are about as dense. A learned potential proposed the defect's forms and the hops between them, some of several atoms at once, within about 4.5 Å of the boundary. An optimiser of ours then relaxed on r²SCAN's forces the forms that might be lowest, and the forms and saddles of the lowest routes, aiming at 0.03 eV/Å, on 5 k-points and with a Gaussian smearing of 0.25 eV. Those runs had no spin. It passed by those of the host's hops that the potential, corrected by the case's DFT results, put about 0.3 eV or more under their route's top. For some lesser hop it found only a path that stays under the route's top, and no saddle. Hops in which atoms pass from site to site in a ring round the cell were left out. Each relaxed hop was traced from end to end, in steps that move no atom by more than about 1 Å, so a short one may have no points but its ends and its top. No frequencies were calculated. Each energy is a single point on 27 k-points, with a search for lower electronic states, extrapolated from a smearing of 0.15 eV. There the program solves a few k-points and interpolates to the rest, and the search's trials take a coarser mesh. The other methods are such single points on r²SCAN's deciding structures, on 27 k-points, scaled to their own volume of Rh: PBEsol (510 eV, lengths × 0.9943) and RPBE (510 eV, lengths × 1.0142). Lengths, charges and moments are r²SCAN's. A route is a chain of hops that carries F on without end, at least partly along the named direction, and its migration barrier is its highest point over that defect's lowest form. A guest and its vacancy or extra atom travel together, within about half the cell's width, so routes on which they part are left out. Each activation energy counts from the lowest state in its own cell, so where the boundary binds the mover it can have a higher one than the crystal and still carry more. An activation energy adds the cost of forming that defect from the lowest state of F in the same cell, with the host's atoms taken from or given to the perfect crystal.", "known_errors": "In random cases without a gap, a second search, twice as hard and on another potential, changed the easiest direction's value by 0.03 eV on average (2% of the mean value), and by over 0.1 eV in 4 of 32, and the other direction's by 0.02 eV on average (1% of the mean value), and by over 0.1 eV in 3 of 32. In tests, mostly of metals' grain boundaries, a new search in a cell of about twice the area changed the easiest direction's value by 0.15 eV on average (8% of the mean value), and by over 0.1 eV in 7 of 12, and the other direction's by 0.13 eV on average (6% of the mean value), and by over 0.1 eV in 3 of 11. One ordered boundary or interface at 0 K isn't a real one, which is more disordered and has many routes.", "lab_check": "This sort missed its lab check, of activation energies in metals. Differences between guests in one metal were off by 0.41 eV, or 148% of their measured size. Differences between metals' self-diffusion were off by 0.50 eV, or 54% of their measured size. Most guests' measurements are of the triple product, which includes segregation, and were compared with the route's top over the guest in the perfect crystal. The median of three of our higher-energy boundaries stood for a polycrystal. Each was taken in its easiest direction, though a real polycrystal needs the harder ones too.", "clean_boundary": {"method": "r²SCAN", "crystal": "fcc", "sigma": 5, "disorientation_deg": 36.87, "energy_J_m2": 1.203, "excess_volume_A": 0.25, "work_of_separation_J_m2": 4.09, "roomiest_hole_radius_A": 2.0, "roomiest_hole_radius_in_the_bulk_A": 1.9, "repeat_in_coincidence_cells": 1, "found_by": "A search of 1,241 trials on interatomic potentials, ranked by the learned PET-MAD, varied the grains' slide, the boundary's number of atoms and its repeat, at the crystal's composition. r²SCAN relaxed the lowest candidates, and this is the lowest of those that ended soundly, or the simplest that ties with it. Another form lies within 3% of its energy."}, "doubts": ["Some of these results are doubtful; see the notes after them."], "in_the_perfect_crystal": [{"defect": "F on a site", "searched": {"PET-MAD": {"starts": 5, "forms": 1}, "r²SCAN": {"forms": 1}}, "forms": [{"form": "A", "F": {"neighbours_A": {"Rh": [2.3, 2.32, 2.32]}, "next_atom_beyond_those_A": 2.74, "Voronoi_volume_A3": 13.7, "from_the_nearest_Rh_site_A": 0.54, "Bader_charge_e": -0.68}, "over_the_lowest_form_eV": {"r²SCAN": 0.0}}], "lowest_form_over_the_lowest_state_of_F_here_eV": {"r²SCAN": 0.0, "PBEsol": 0.0, "RPBE": 0.0}}, {"defect": "F in place of Rh, with one Rh vacancy", "searched": {"PET-MAD": {"starts": 24, "forms": 8, "paths": 136}, "r²SCAN": {"forms": 1, "paths": 1}}, "forms": [{"form": "A", "F": {"neighbours_A": {"Rh": [2.29, 2.3, 2.31, 2.32]}, "next_atom_beyond_those_A": 3.01, "Voronoi_volume_A3": 16.3, "from_the_nearest_Rh_site_A": 1.34, "Bader_charge_e": -0.68}, "emptiest_Rh_site_before_it_was_emptied": {"neighbours_A": {"Rh": [2.69, 2.69, 2.69, 2.69, 2.69, 2.69, 2.69, 2.69, 2.69, 2.69, 2.69, 2.69]}, "next_atom_beyond_those_A": 3.8, "Voronoi_volume_A3": 13.7}, "nearest_atom_to_that_site_now_A": 1.34, "F_to_that_A": 1.34, "over_the_lowest_form_eV": {"r²SCAN": 0.0}}], "lowest_form_over_the_lowest_state_of_F_here_eV": {"r²SCAN": 0.72, "PBEsol": 0.96, "RPBE": 0.68}, "main_hops": [{"hop": 1, "between_forms": ["A", "A"], "atoms_that_move_A": [["Rh", 2.65], ["F", 1.34]], "F_at_the_top": {"neighbours_A": {"Rh": [2.11, 2.43, 2.5, 2.51, 2.57, 2.66, 2.73, 2.77, 2.79]}, "next_atom_beyond_those_A": 2.96, "Voronoi_volume_A3": 12.9, "Bader_charge_e": -0.69}, "top_over_its_two_ends_eV": {"r²SCAN": [1.91, 1.91]}, "top_over_the_lowest_form_eV": {"r²SCAN": 1.91}}], "lowest_route_in_any_direction": {"hops_in_a_repeat": 2, "repeat_A": 2.69, "highest_hop": 1, "migration_barrier_eV": {"r²SCAN": 1.91, "PBEsol": 2.0, "RPBE": 1.81}}}, {"defect": "F as an interstitial", "searched": {"PET-MAD": {"starts": 23, "forms": 2, "paths": 8}, "r²SCAN": {"forms": 2, "paths": 1}}, "forms": [{"form": "A", "F": {"neighbours_A": {"Rh": [1.99, 1.99, 1.99, 1.99]}, "next_atom_beyond_those_A": 3.15, "Voronoi_volume_A3": 11.0, "Bader_charge_e": -0.65}, "over_the_lowest_form_eV": {"r²SCAN": 0.0}}, {"form": "B", "F": {"neighbours_A": {"Rh": [2.13, 2.14, 2.14, 2.16, 2.16, 2.17]}, "next_atom_beyond_those_A": 3.24, "Voronoi_volume_A3": 9.9, "Bader_charge_e": -0.7}, "over_the_lowest_form_eV": {"r²SCAN": 1.04}}], "lowest_form_over_the_lowest_state_of_F_here_eV": {"r²SCAN": 1.42, "PBEsol": 1.62, "RPBE": 1.52}, "main_hops": [{"hop": 1, "between_forms": ["A", "B"], "atoms_that_move_A": [["F", 1.67]], "F_at_the_top": {"neighbours_A": {"Rh": [2.13, 2.14, 2.14, 2.16, 2.16, 2.17]}, "next_atom_beyond_those_A": 3.24, "Voronoi_volume_A3": 9.9, "Bader_charge_e": -0.7}, "top": "Its higher end, as no barrier was found between the two.", "top_over_its_two_ends_eV": {"r²SCAN": [1.04, 0.0]}, "top_over_the_lowest_form_eV": {"r²SCAN": 1.04}}], "lowest_route_in_any_direction": {"hops_in_a_repeat": 2, "repeat_A": 2.69, "highest_hop": 1, "migration_barrier_eV": {"r²SCAN": 1.04, "PBEsol": 0.84, "RPBE": 0.8}}}], "at_the_boundary": [{"defect": "F on a site", "searched": {"PET-MAD": {"starts": 36, "forms": 21}, "r²SCAN": {"forms": 8}}, "forms": [{"form": "A", "F": {"height_A": 0.51, "neighbours_A": {"Rh": [2.07, 2.19, 2.37]}, "next_atom_beyond_those_A": 2.62, "Voronoi_volume_A3": 14.8, "from_the_nearest_Rh_site_A": 0.79, "Bader_charge_e": -0.68}, "over_the_lowest_form_eV": {"r²SCAN": 0.0}}], "lowest_form_over_the_lowest_state_of_F_here_eV": {"r²SCAN": 0.0, "PBEsol": 0.0, "RPBE": 0.0}}, {"defect": "F in place of Rh, with one Rh vacancy", "searched": {"PET-MAD": {"starts": 292, "forms": 314, "paths": 953}, "r²SCAN": {"forms": 42, "paths": 16, "further_tops_looked_at": 24}}, "forms": [{"form": "A", "F": {"height_A": 0.2, "neighbours_A": {"Rh": [2.11, 2.23, 2.35]}, "next_atom_beyond_those_A": 2.97, "Voronoi_volume_A3": 17.8, "from_the_nearest_Rh_site_A": 1.29, "Bader_charge_e": -0.68}, "emptiest_Rh_site_before_it_was_emptied": {"height_A": 0.9, "neighbours_A": {"Rh": [2.72, 2.72, 2.73, 2.73, 2.77, 2.78, 2.78, 2.78, 2.8, 2.8, 2.8, 2.8]}, "next_atom_beyond_those_A": 3.79, "Voronoi_volume_A3": 15.3}, "nearest_atom_to_that_site_now_A": 1.49, "F_to_that_A": 1.49, "over_the_lowest_form_eV": {"r²SCAN": 0.0}}, {"form": "B", "F": {"height_A": 0.1, "neighbours_A": {"Rh": [2.16, 2.36, 2.58, 2.76]}, "next_atom_beyond_those_A": 3.14, "Voronoi_volume_A3": 18.5, "from_the_nearest_Rh_site_A": 1.23, "Bader_charge_e": -0.69}, "emptiest_Rh_site_before_it_was_emptied": {"height_A": 1.14, "neighbours_A": {"Rh": [2.47, 2.63, 2.64, 2.64, 2.65, 2.66, 2.66, 2.7, 2.73, 2.77]}, "next_atom_beyond_those_A": 3.42, "Voronoi_volume_A3": 14.5}, "nearest_atom_to_that_site_now_A": 1.56, "F_to_that_A": 1.56, "over_the_lowest_form_eV": {"r²SCAN": 0.17}}, {"form": "C", "F": {"height_A": 0.03, "neighbours_A": {"Rh": [2.02, 2.03]}, "next_atom_beyond_those_A": 2.76, "Voronoi_volume_A3": 17.1, "from_the_nearest_Rh_site_A": 1.67, "Bader_charge_e": -0.67}, "emptiest_Rh_site_before_it_was_emptied": {"height_A": 1.14, "neighbours_A": {"Rh": [2.47, 2.63, 2.64, 2.64, 2.65, 2.66, 2.66, 2.7, 2.73, 2.77]}, "next_atom_beyond_those_A": 3.42, "Voronoi_volume_A3": 14.5}, "nearest_atom_to_that_site_now_A": 1.76, "F_to_that_A": 1.76, "over_the_lowest_form_eV": {"r²SCAN": 0.28}}, {"form": "D", "F": {"height_A": 0.11, "neighbours_A": {"Rh": [2.13, 2.15]}, "next_atom_beyond_those_A": 2.49, "Voronoi_volume_A3": 16.3, "from_the_nearest_Rh_site_A": 1.1, "Bader_charge_e": -0.69}, "emptiest_Rh_site_before_it_was_emptied": {"height_A": 1.15, "neighbours_A": {"Rh": [2.46, 2.63, 2.64, 2.64, 2.64, 2.66, 2.66, 2.7, 2.72, 2.78]}, "next_atom_beyond_those_A": 3.42, "Voronoi_volume_A3": 14.5}, "nearest_atom_to_that_site_now_A": 1.62, "F_to_that_A": 1.62, "host_atoms_well_off_their_sites": 1, "over_the_lowest_form_eV": {"r²SCAN": 0.7}}, {"form": "E", "F": {"height_A": 0.47, "neighbours_A": {"Rh": [2.08, 2.12]}, "next_atom_beyond_those_A": 2.44, "Voronoi_volume_A3": 14.8, "from_the_nearest_Rh_site_A": 0.86, "Bader_charge_e": -0.68}, "emptiest_Rh_site_before_it_was_emptied": {"height_A": 1.15, "neighbours_A": {"Rh": [2.46, 2.63, 2.64, 2.64, 2.64, 2.66, 2.66, 2.7, 2.72, 2.78]}, "next_atom_beyond_those_A": 3.42, "Voronoi_volume_A3": 14.5}, "nearest_atom_to_that_site_now_A": 1.54, "F_to_that_A": 3.42, "host_atoms_well_off_their_sites": 1, "over_the_lowest_form_eV": {"r²SCAN": 0.7}}], "main_hops": [{"hop": 1, "between_forms": ["one that isn't listed", "one that isn't listed"], "atoms_that_move_A": [["Rh", 1.37], ["Rh", 1.06]], "Rh_at_the_top": {"height_A": 0.93, "neighbours_A": {"Rh": [2.51, 2.51, 2.54, 2.59, 2.63, 2.69, 2.8, 3.0]}, "next_atom_beyond_those_A": 3.16, "Voronoi_volume_A3": 15.7, "Bader_charge_e": 0.01}, "top_over_the_lowest_form_eV": {"r²SCAN": 1.08}}, {"hop": 2, "between_forms": ["one that isn't listed", "one that isn't listed"], "atoms_that_move_A": [["F", 1.63], ["Rh", 1.45], ["Rh", 0.9]], "F_at_the_top": {"height_A": 0.51, "neighbours_A": {"Rh": [2.14, 2.14, 2.19]}, "next_atom_beyond_those_A": 2.8, "Voronoi_volume_A3": 14.4, "Bader_charge_e": -0.68}, "top_over_the_lowest_form_eV": {"r²SCAN": 1.11}}, {"hop": 3, "between_forms": ["one that isn't listed", "E"], "atoms_that_move_A": [["Rh", 1.36], ["Rh", 1.08]], "Rh_at_the_top": {"height_A": 0.93, "neighbours_A": {"Rh": [2.51, 2.51, 2.54, 2.59, 2.64, 2.69, 2.8, 2.99]}, "next_atom_beyond_those_A": 3.16, "Voronoi_volume_A3": 15.7, "Bader_charge_e": 0.01}, "top_over_the_lowest_form_eV": {"r²SCAN": 1.11}}, {"hop": 4, "between_forms": ["one that isn't listed", "one that isn't listed"], "atoms_that_move_A": [["F", 1.65], ["Rh", 1.47], ["Rh", 0.88]], "F_at_the_top": {"height_A": 0.51, "neighbours_A": {"Rh": [2.14, 2.14, 2.19]}, "next_atom_beyond_those_A": 2.8, "Voronoi_volume_A3": 14.4, "Bader_charge_e": -0.68}, "top_over_the_lowest_form_eV": {"r²SCAN": 1.11}}, {"hop": 5, "between_forms": ["one that isn't listed", "one that isn't listed"], "atoms_that_move_A": [["Rh", 2.87], ["F", 1.22]], "F_at_the_top": {"height_A": 0.02, "neighbours_A": {"Rh": [2.08, 2.2]}, "next_atom_beyond_those_A": 2.66, "Voronoi_volume_A3": 16.5, "Bader_charge_e": -0.68}, "top_over_the_lowest_form_eV": {"r²SCAN": 1.11}}, {"hop": 6, "between_forms": ["one that isn't listed", "one that isn't listed"], "atoms_that_move_A": [["Rh", 2.45], ["Rh", 1.26], ["F", 1.17]], "F_at_the_top": {"height_A": 0.02, "neighbours_A": {"Rh": [2.12, 2.27, 2.47, 2.65, 2.7]}, "next_atom_beyond_those_A": 3.18, "Voronoi_volume_A3": 16.2, "Bader_charge_e": -0.69}, "top_over_the_lowest_form_eV": {"r²SCAN": 1.13}}, {"hop": 7, "between_forms": ["C", "D"], "atoms_that_move_A": [["Rh", 2.01], ["F", 1.88]], "F_at_the_top": {"height_A": 0.33, "neighbours_A": {"Rh": [2.06, 2.19]}, "next_atom_beyond_those_A": 2.51, "Voronoi_volume_A3": 15.3, "Bader_charge_e": -0.69, "moment_muB": 0.06}, "top_over_its_two_ends_eV": {"r²SCAN": [0.85, 0.44]}, "top_over_the_lowest_form_eV": {"r²SCAN": 1.14}}, {"hop": 8, "between_forms": ["E", "B"], "atoms_that_move_A": [["Rh", 2.57], ["Rh", 1.31], ["F", 1.16]], "F_at_the_top": {"height_A": 0.02, "neighbours_A": {"Rh": [2.12, 2.25, 2.49, 2.65, 2.73]}, "next_atom_beyond_those_A": 3.19, "Voronoi_volume_A3": 16.2, "Bader_charge_e": -0.69}, "top_over_its_two_ends_eV": {"r²SCAN": [0.46, 1.0]}, "top_over_the_lowest_form_eV": {"r²SCAN": 1.16}}], "lowest_route_along_[310]": {"hops_in_a_repeat": 10, "repeat_A": {"[310]": 6.01, "[-130]": 0.0}, "highest_hop": 8, "migration_barrier_eV": {"r²SCAN": 1.16, "PBEsol": 1.16, "RPBE": 1.05}}, "lowest_route_along_[-130]": {"hops_in_a_repeat": 12, "repeat_A": {"[310]": 0.0, "[-130]": 6.01}, "highest_hop": 7, "migration_barrier_eV": {"r²SCAN": 1.14, "PBEsol": 1.18, "RPBE": 1.11}}}, {"defect": "F as an interstitial", "searched": {"PET-MAD": {"starts": 136, "forms": 93, "paths": 1073}, "r²SCAN": {"forms": 52, "paths": 30, "further_tops_looked_at": 28}}, "forms": [{"form": "A", "F": {"height_A": 0.8, "neighbours_A": {"Rh": [2.14, 2.26, 2.3, 2.38, 2.47, 2.66]}, "next_atom_beyond_those_A": 2.98, "Voronoi_volume_A3": 12.9, "Bader_charge_e": -0.7}, "host_atoms_well_off_their_sites": 6, "over_the_lowest_form_eV": {"r²SCAN": 0.0}}, {"form": "B", "F": {"height_A": 1.01, "neighbours_A": {"Rh": [2.14, 2.32, 2.33, 2.35, 2.36]}, "next_atom_beyond_those_A": 2.79, "Voronoi_volume_A3": 13.0, "Bader_charge_e": -0.69}, "host_atoms_well_off_their_sites": 2, "over_the_lowest_form_eV": {"r²SCAN": 0.0}}, {"form": "C", "F": {"height_A": 1.04, "neighbours_A": {"Rh": [2.14, 2.3, 2.34, 2.35, 2.39]}, "next_atom_beyond_those_A": 2.75, "Voronoi_volume_A3": 13.0, "Bader_charge_e": -0.7}, "host_atoms_well_off_their_sites": 2, "over_the_lowest_form_eV": {"r²SCAN": 0.0}}, {"form": "D", "F": {"height_A": 0.81, "neighbours_A": {"Rh": [2.14, 2.26, 2.31, 2.37, 2.46, 2.68]}, "next_atom_beyond_those_A": 2.98, "Voronoi_volume_A3": 12.9, "Bader_charge_e": -0.7}, "host_atoms_well_off_their_sites": 6, "over_the_lowest_form_eV": {"r²SCAN": 0.01}}, {"form": "E", "F": {"height_A": 1.04, "neighbours_A": {"Rh": [2.14, 2.29, 2.34, 2.35, 2.4]}, "next_atom_beyond_those_A": 2.74, "Voronoi_volume_A3": 13.0, "Bader_charge_e": -0.7}, "host_atoms_well_off_their_sites": 2, "over_the_lowest_form_eV": {"r²SCAN": 0.02}}, {"form": "F", "F": {"height_A": 0.86, "neighbours_A": {"Rh": [2.15, 2.29, 2.34, 2.34, 2.4]}, "next_atom_beyond_those_A": 2.75, "Voronoi_volume_A3": 13.0, "Bader_charge_e": -0.7}, "host_atoms_well_off_their_sites": 6, "over_the_lowest_form_eV": {"r²SCAN": 0.06}}, {"form": "G", "F": {"height_A": 1.88, "neighbours_A": {"Rh": [2.1, 2.14, 2.16, 2.18]}, "next_atom_beyond_those_A": 2.53, "Voronoi_volume_A3": 10.6, "Bader_charge_e": -0.7}, "host_atoms_well_off_their_sites": 8, "over_the_lowest_form_eV": {"r²SCAN": 0.24}}, {"form": "H", "F": {"height_A": 1.88, "neighbours_A": {"Rh": [2.1, 2.15, 2.16, 2.19]}, "next_atom_beyond_those_A": 2.52, "Voronoi_volume_A3": 10.6, "Bader_charge_e": -0.7}, "host_atoms_well_off_their_sites": 8, "over_the_lowest_form_eV": {"r²SCAN": 0.25}}, {"form": "I", "F": {"height_A": 0.02, "neighbours_A": {"Rh": [2.1, 2.14, 2.16, 2.19]}, "next_atom_beyond_those_A": 2.54, "Voronoi_volume_A3": 10.7, "Bader_charge_e": -0.7}, "over_the_lowest_form_eV": {"r²SCAN": 0.25}}, {"form": "J", "F": {"height_A": 0.0, "neighbours_A": {"Rh": [2.12, 2.13, 2.17, 2.18]}, "next_atom_beyond_those_A": 2.57, "Voronoi_volume_A3": 10.6, "Bader_charge_e": -0.7}, "over_the_lowest_form_eV": {"r²SCAN": 0.25}}], "main_hops": [{"hop": 1, "between_forms": ["J", "C"], "atoms_that_move_A": [["F", 1.42], ["Rh", 1.28], ["Rh", 1.02]], "F_at_the_top": {"height_A": 0.35, "neighbours_A": {"Rh": [2.1, 2.11, 2.2]}, "next_atom_beyond_those_A": 2.47, "Voronoi_volume_A3": 11.4, "Bader_charge_e": -0.69, "moment_muB": 0.04}, "top_over_its_two_ends_eV": {"r²SCAN": [0.33, 0.58]}, "top_over_the_lowest_form_eV": {"r²SCAN": 0.59}}, {"hop": 2, "between_forms": ["I", "B"], "atoms_that_move_A": [["F", 1.4], ["Rh", 1.31], ["Rh", 1.04]], "F_at_the_top": {"height_A": 0.38, "neighbours_A": {"Rh": [2.11, 2.12, 2.2]}, "next_atom_beyond_those_A": 2.43, "Voronoi_volume_A3": 11.4, "Bader_charge_e": -0.69, "moment_muB": 0.04}, "top_over_its_two_ends_eV": {"r²SCAN": [0.35, 0.59]}, "top_over_the_lowest_form_eV": {"r²SCAN": 0.6}}, {"hop": 3, "between_forms": ["D", "G"], "atoms_that_move_A": [["F", 2.41], ["Rh", 1.37], ["Rh", 1.02]], "F_at_the_top": {"height_A": 1.23, "neighbours_A": {"Rh": [2.03, 2.05, 2.14]}, "next_atom_beyond_those_A": 2.49, "Voronoi_volume_A3": 11.8, "Bader_charge_e": -0.68}, "top_over_its_two_ends_eV": {"r²SCAN": [0.86, 0.63]}, "top_over_the_lowest_form_eV": {"r²SCAN": 0.87}}, {"hop": 4, "between_forms": ["A", "H"], "atoms_that_move_A": [["F", 2.4], ["Rh", 1.37], ["Rh", 1.0]], "F_at_the_top": {"height_A": 1.36, "neighbours_A": {"Rh": [2.03, 2.07, 2.09]}, "next_atom_beyond_those_A": 2.5, "Voronoi_volume_A3": 11.9, "Bader_charge_e": -0.68}, "top_over_its_two_ends_eV": {"r²SCAN": [0.9, 0.66]}, "top_over_the_lowest_form_eV": {"r²SCAN": 0.9}}], "lowest_route_along_[310]": {"hops_in_a_repeat": 12, "repeat_A": {"[310]": 6.01, "[-130]": 6.01}, "highest_hop": 4, "migration_barrier_eV": {"r²SCAN": 0.9, "PBEsol": 0.98, "RPBE": 0.91}}, "lowest_route_along_[-130]": {"hops_in_a_repeat": 12, "repeat_A": {"[310]": 6.01, "[-130]": 6.01}, "highest_hop": 4, "migration_barrier_eV": {"r²SCAN": 0.9, "PBEsol": 0.98, "RPBE": 0.91}}}], "result": {"in the perfect crystal": {"carried_in_r²SCAN_by": "F as an interstitial", "activation_energy_eV": {"r²SCAN": 2.46, "PBEsol": 2.47, "RPBE": 2.32}}, "along [310]": {"carried_in_r²SCAN_by": "F as an interstitial", "activation_energy_eV": {"r²SCAN": 1.76, "PBEsol": 1.77, "RPBE": 1.61}}, "along [-130]": {"carried_in_r²SCAN_by": "F as an interstitial", "activation_energy_eV": {"r²SCAN": 1.76, "PBEsol": 1.77, "RPBE": 1.67}}, "segregation_energy_eV_negative_if_bound": {"r²SCAN": -1.37, "PBEsol": -1.34, "RPBE": -1.25}, "easiest_top_over_the_lowest_state_in_the_perfect_crystal_eV": {"r²SCAN": 0.39, "PBEsol": 0.42, "RPBE": 0.36}, "easiest_direction_less_the_perfect_crystal_eV": {"r²SCAN": -0.7, "PBEsol": -0.7, "RPBE": -0.71}, "agreement": "The methods agree on the sign. In r²SCAN, PBEsol and RPBE the activation energy is lower along the boundary. They span 0.01 eV, or 1% of the largest.", "with_the_segregation_energy_counted": {"about": "That difference plus the segregation energy is the change in the activation energy of the flux of F, while it's dilute and in equilibrium with the perfect crystal. A strongly bound one soon fills its sites, and then gains less.", "easiest_direction_less_the_perfect_crystal_eV": {"r²SCAN": -2.07, "PBEsol": -2.05, "RPBE": -1.96}, "agreement": "The methods agree on the sign. In r²SCAN, PBEsol and RPBE that flux has a lower activation energy along the boundary. They span 0.11 eV, or 5% of the largest."}, "log10_rates": {"about": "The common logarithm of (kT/h) exp(−E/kT), per second, with that activation energy as E. The prefactor is assumed, and entropies and correlation are left out, so it may be off by a few powers of ten.", "at_100_C": {"easiest direction": {"r²SCAN": -10.9, "PBEsol": -11.0, "RPBE": -8.9, "spread": 2.1}, "perfect crystal": {"r²SCAN": -20.3, "PBEsol": -20.5, "RPBE": -18.4, "spread": 2.1}}, "at_400_C": {"easiest direction": {"r²SCAN": -0.0, "PBEsol": -0.1, "RPBE": 1.1, "spread": 1.2}, "perfect crystal": {"r²SCAN": -5.3, "PBEsol": -5.3, "RPBE": -4.2, "spread": 1.1}}}}, "structures": {"of": "F as an interstitial, at the boundary, relaxed in r²SCAN", "cell_A": [[6.0093, 6.0093, 0.0], [-6.0093, 6.0093, 0.0], [-1.7949, 2.9904, 29.013]], "boundary_at_z_A": 14.51, "symbols": "Rh Rh Rh Rh Rh Rh Rh Rh Rh Rh Rh Rh Rh Rh Rh Rh Rh Rh Rh Rh Rh Rh Rh Rh Rh Rh Rh Rh Rh Rh Rh Rh Rh Rh Rh Rh Rh Rh Rh Rh Rh Rh Rh Rh Rh Rh Rh Rh Rh Rh Rh Rh Rh Rh Rh Rh Rh Rh Rh Rh Rh Rh Rh Rh Rh Rh Rh Rh Rh Rh Rh Rh Rh Rh Rh Rh Rh Rh Rh Rh Rh Rh Rh Rh Rh Rh Rh Rh Rh Rh Rh Rh Rh Rh Rh Rh Rh Rh Rh Rh Rh Rh Rh Rh Rh Rh Rh Rh Rh Rh Rh Rh Rh Rh Rh Rh Rh Rh Rh Rh Rh Rh Rh Rh Rh Rh Rh Rh Rh Rh Rh Rh Rh Rh Rh Rh Rh Rh Rh Rh Rh Rh Rh Rh Rh Rh Rh Rh Rh Rh F", "lowest_form_A": [[1.2, 3.61, 0.05], [4.21, 0.6, 1.85], [1.78, 5.39, 2.1], [0.62, 1.82, 2.1], [5.42, 4.19, 2.1], [2.99, 3.03, 2.1], [1.83, 5.38, 28.81], [4.2, 4.18, 28.82], [0.62, 3.02, 28.82], [2.99, 7.82, 28.82], [1.2, 9.62, 0.05], [4.21, 6.61, 1.85], [1.78, 11.4, 2.1], [0.62, 7.83, 2.1], [5.42, 10.2, 2.1], [2.99, 9.04, 2.1], [1.83, 11.4, 28.81], [4.2, 10.19, 28.82], [0.62, 9.03, 28.82], [2.99, 13.83, 28.82], [4.8, 2.4, 3.91], [3.61, 4.83, 3.91], [2.42, 1.2, 3.91], [-0.02, 6.02, 3.91], [1.2, 3.61, 3.95], [5.39, 4.22, 5.82], [0.59, 1.81, 5.82], [3.0, 3.02, 5.82], [4.2, 6.62, 5.82], [1.8, 5.43, 5.82], [4.8, 2.43, 7.71], [-0.01, 6.03, 7.71], [2.39, 1.23, 7.71], [3.59, 4.83, 7.71], [1.19, 3.63, 7.72], [4.2, 6.64, 9.6], [1.79, 5.44, 9.62], [0.58, 1.82, 9.61], [5.41, 4.24, 9.61], [2.98, 3.03, 9.62], [4.79, 2.45, 11.49], [-0.03, 6.04, 11.49], [2.4, 7.25, 11.47], [3.61, 4.82, 11.49], [1.16, 3.62, 11.51], [2.96, 3.02, 13.41], [-0.7, 4.28, 13.47], [0.51, 1.87, 13.4], [4.19, 6.65, 13.36], [1.8, 5.45, 13.32], [4.55, 2.31, 15.54], [2.44, 7.14, 15.2], [3.56, 4.81, 15.24], [0.14, 6.13, 15.2], [1.14, 3.78, 15.22], [-0.59, 6.58, 17.58], [0.64, 2.91, 17.53], [4.23, 4.15, 17.56], [3.05, 7.76, 17.58], [1.83, 5.38, 17.31], [2.42, 3.58, 19.4], [0.04, 4.76, 19.39], [3.61, 5.96, 19.4], [-1.17, 2.36, 19.44], [1.23, 7.16, 19.39], [4.22, 4.17, 21.32], [3.03, 7.78, 21.31], [0.62, 2.98, 21.31], [1.83, 5.38, 21.3], [-0.58, 6.56, 21.3], [-1.19, 2.37, 23.21], [2.42, 3.57, 23.2], [0.02, 4.78, 23.2], [1.21, 7.19, 23.2], [3.62, 5.98, 23.21], [-0.59, 6.59, 25.09], [3.02, 7.78, 25.1], [4.23, 4.18, 25.1], [0.6, 2.98, 25.1], [1.81, 5.39, 25.1], [2.41, 3.59, 26.97], [3.63, 6.0, 27.0], [0.0, 4.81, 27.0], [1.2, 7.19, 27.0], [-1.19, 8.38, 27.01], [4.8, 8.41, 3.91], [3.61, 10.84, 3.91], [2.41, 7.21, 3.91], [-0.02, 12.03, 3.91], [1.2, 9.62, 3.95], [5.39, 10.24, 5.82], [0.59, 7.82, 5.82], [3.01, 9.02, 5.82], [4.2, 12.64, 5.82], [1.8, 11.44, 5.81], [4.8, 8.43, 7.71], [-0.01, 12.03, 7.7], [2.4, 7.24, 7.71], [3.59, 10.84, 7.7], [1.19, 9.64, 7.71], [4.18, 12.65, 9.6], [1.79, 11.45, 9.59], [0.59, 7.84, 9.6], [5.4, 10.25, 9.61], [2.99, 9.06, 9.6], [4.78, 8.46, 11.48], [0.0, 12.06, 11.52], [2.38, 13.25, 11.52], [3.58, 10.86, 11.52], [1.2, 9.66, 11.52], [3.0, 9.05, 13.37], [-0.65, 10.25, 13.35], [0.61, 7.85, 13.33], [4.22, 12.7, 13.35], [1.85, 11.47, 13.51], [4.82, 8.4, 15.5], [2.03, 13.44, 15.38], [3.74, 11.72, 15.67], [-0.09, 12.03, 15.21], [2.46, 9.6, 15.8], [-0.6, 12.57, 17.58], [0.61, 8.95, 17.59], [4.29, 10.12, 17.55], [3.05, 13.78, 17.65], [1.78, 11.44, 17.44], [2.42, 9.58, 19.4], [0.01, 10.78, 19.42], [3.63, 11.96, 19.42], [-1.16, 8.38, 19.44], [1.22, 13.17, 19.42], [4.23, 10.18, 21.3], [3.01, 13.78, 21.31], [0.63, 8.98, 21.31], [1.82, 11.38, 21.31], [-0.58, 12.57, 21.32], [-1.19, 8.38, 23.2], [2.43, 9.59, 23.2], [0.02, 10.78, 23.2], [1.21, 13.2, 23.2], [3.62, 11.99, 23.2], [-0.59, 12.6, 25.1], [3.02, 13.79, 25.1], [4.23, 10.2, 25.1], [0.61, 8.99, 25.1], [1.81, 11.4, 25.1], [2.41, 9.6, 26.97], [3.63, 12.01, 27.0], [0.0, 10.82, 27.0], [1.2, 13.2, 27.01], [-1.19, 14.39, 27.01], [6.39, 3.6, 15.31]], "top_of_the_easiest_route_A": [[1.2, 3.61, 0.05], [4.21, 0.6, 1.85], [1.78, 5.39, 2.1], [0.62, 1.82, 2.1], [5.42, 4.19, 2.1], [2.99, 3.03, 2.1], [1.83, 5.38, 28.81], [4.2, 4.18, 28.82], [0.62, 3.02, 28.82], [2.99, 7.82, 28.82], [1.2, 9.62, 0.05], [4.21, 6.61, 1.85], [1.78, 11.4, 2.1], [0.62, 7.83, 2.1], [5.42, 10.2, 2.1], [2.99, 9.04, 2.1], [1.83, 11.4, 28.81], [4.2, 10.19, 28.82], [0.62, 9.03, 28.82], [2.99, 13.83, 28.82], [4.81, 2.38, 3.91], [3.62, 4.81, 3.91], [2.43, 1.19, 3.91], [-0.0, 6.0, 3.91], [1.21, 3.6, 3.95], [5.42, 4.19, 5.82], [0.61, 1.78, 5.81], [3.03, 2.99, 5.82], [4.22, 6.59, 5.82], [1.82, 5.4, 5.82], [4.84, 2.38, 7.71], [0.02, 5.98, 7.71], [2.42, 1.18, 7.7], [3.62, 4.78, 7.71], [1.22, 3.58, 7.72], [4.24, 6.58, 9.6], [1.84, 5.37, 9.62], [0.63, 1.76, 9.61], [5.45, 4.18, 9.6], [3.03, 2.97, 9.61], [4.85, 2.38, 11.48], [0.02, 5.98, 11.48], [2.46, 7.18, 11.49], [3.66, 4.75, 11.49], [1.22, 3.54, 11.49], [3.0, 2.95, 13.36], [-0.56, 4.18, 13.41], [0.58, 1.75, 13.42], [4.28, 6.54, 13.4], [1.86, 5.36, 13.33], [4.41, 2.3, 15.43], [2.54, 7.09, 15.2], [3.6, 4.75, 15.22], [0.21, 5.91, 15.23], [1.24, 3.57, 15.23], [-0.73, 6.56, 17.51], [0.55, 3.02, 17.56], [4.23, 4.24, 17.56], [2.99, 7.88, 17.55], [1.79, 5.42, 17.32], [2.37, 3.66, 19.38], [-0.02, 4.83, 19.39], [3.56, 6.05, 19.39], [-1.23, 2.43, 19.45], [1.17, 7.21, 19.37], [4.18, 4.24, 21.31], [2.97, 7.83, 21.31], [0.58, 3.04, 21.31], [1.78, 5.44, 21.29], [-0.62, 6.63, 21.3], [-1.23, 2.43, 23.21], [2.39, 3.63, 23.2], [-0.0, 4.83, 23.21], [1.18, 7.23, 23.2], [3.58, 6.02, 23.2], [-0.61, 6.62, 25.1], [3.0, 7.81, 25.1], [4.2, 4.22, 25.1], [0.58, 3.02, 25.1], [1.79, 5.43, 25.1], [2.4, 3.61, 26.97], [3.62, 6.01, 27.0], [-0.01, 4.82, 27.01], [1.19, 7.21, 27.01], [-1.2, 8.4, 27.01], [4.81, 8.39, 3.91], [3.62, 10.82, 3.91], [2.42, 7.2, 3.91], [-0.0, 12.01, 3.91], [1.21, 9.6, 3.95], [5.42, 10.2, 5.82], [0.62, 7.79, 5.82], [3.03, 8.99, 5.82], [4.22, 12.6, 5.82], [1.82, 11.41, 5.81], [4.84, 8.38, 7.71], [0.02, 11.99, 7.7], [2.43, 7.19, 7.71], [3.62, 10.79, 7.7], [1.23, 9.59, 7.7], [4.22, 12.58, 9.6], [1.83, 11.38, 9.6], [0.63, 7.78, 9.6], [5.44, 10.19, 9.61], [3.04, 8.99, 9.6], [4.85, 8.37, 11.49], [0.04, 11.96, 11.52], [2.43, 13.17, 11.5], [3.64, 10.77, 11.51], [1.24, 9.58, 11.51], [3.08, 8.96, 13.39], [-0.56, 10.1, 13.44], [0.68, 7.76, 13.32], [4.26, 12.64, 13.36], [1.85, 11.31, 13.46], [4.84, 8.4, 15.5], [2.25, 13.16, 15.25], [3.84, 11.1, 15.31], [0.02, 11.85, 15.3], [1.95, 9.68, 15.62], [-0.66, 12.68, 17.56], [0.59, 9.18, 17.73], [4.17, 10.21, 17.6], [2.96, 13.89, 17.58], [1.77, 11.56, 17.41], [2.39, 9.66, 19.45], [-0.04, 10.89, 19.45], [3.56, 12.05, 19.42], [-1.24, 8.43, 19.42], [1.16, 13.26, 19.43], [4.19, 10.25, 21.32], [2.97, 13.85, 21.31], [0.58, 9.03, 21.31], [1.78, 11.45, 21.33], [-0.63, 12.65, 21.34], [-1.23, 8.43, 23.21], [2.39, 9.63, 23.2], [-0.01, 10.83, 23.21], [1.18, 13.25, 23.21], [3.59, 12.04, 23.2], [-0.61, 12.63, 25.1], [2.99, 13.82, 25.1], [4.2, 10.23, 25.1], [0.58, 9.02, 25.1], [1.79, 11.44, 25.1], [2.4, 9.62, 26.97], [3.61, 12.02, 27.0], [-0.01, 10.83, 27.01], [1.18, 13.22, 27.01], [-1.2, 14.41, 27.01], [6.4, 2.31, 15.86]]}, "notes_on_the_results": {"doubts": ["For F as an interstitial, at the boundary: in this narrow cell it can travel through its periodic image, by a closed row of displaced atoms or by leaving a part of itself behind, which is no lone defect's route. Such forms, and the hops whose proposed paths do so, were set aside, though one such form lies 0.18 eV lower in r²SCAN, at the relaxations' settings. "]}, "run_times": ["search for forms and paths on the learned potential PET-MAD, 32 runs (107 to 151 atoms): 2 to 2,674 s each on 8 vCPUs (AMD EPYC, Intel Xeon).", "search for forms and paths on the learned potential PET-MAD, 3 runs (149 to 151 atoms): 1,835 to 7,178 s each on 16 vCPUs (AMD EPYC, Intel Xeon).", "r²SCAN relaxations of forms, paths and saddles in the DFT code, 189 runs (149 to 151 atoms): 103 to 5,277 s each on 16 vCPUs (AMD EPYC, AMD EPYC 9755, Intel Xeon, Intel Xeon 6975P-C, Intel Xeon Platinum 8124M, Intel Xeon Platinum 8175M, Intel Xeon Platinum 8259CL, Intel Xeon Platinum 8375C, Intel Xeon Platinum 8488C).", "r²SCAN single point, with a search for lower electronic states, in the DFT code, 34 runs (107 to 151 atoms): 44 to 132 s each on one H100.", "PBEsol stresses of the perfect crystal, for its lattice, in the DFT code (1 atoms): 6 s on 16 vCPUs (AMD EPYC).", "PBEsol single point, with a search for lower electronic states, in the DFT code, 16 runs (107 to 151 atoms): 22 to 45 s each on one H100.", "RPBE stresses of the perfect crystal, for its lattice, in the DFT code (1 atoms): 5 s on 16 vCPUs (AMD EPYC).", "RPBE single point, with a search for lower electronic states, in the DFT code, 16 runs (107 to 151 atoms): 24 to 54 s each on one H100.", "r²SCAN single point, with a search for lower electronic states, in the DFT code, in which at least one calculation stopped for want of memory: 640 s on 16 vCPUs (Intel Xeon).", "r²SCAN single point, with a search for lower electronic states, in the DFT code (150 atoms): 750 s on 32 vCPUs (AMD EPYC).", "PBEsol single point, with a search for lower electronic states, in the DFT code (150 atoms): 666 s on 16 vCPUs (AMD EPYC 9R45).", "RPBE single point, with a search for lower electronic states, in the DFT code (150 atoms): 673 s on 16 vCPUs (AMD EPYC 9R45).", "r²SCAN relaxations of forms, paths and saddles in the DFT code, 6 runs (107 to 109 atoms): 191 to 1,202 s each on 8 vCPUs (AMD EPYC, Intel Xeon).", "r²SCAN single point, with a search for lower electronic states, in the DFT code (108 atoms): 765 s on 16 vCPUs (Intel Xeon)."]}